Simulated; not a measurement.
{"formula": "Cs4RaCl6", "space_group": "R-3c", "property": "Bader charges", "method": {"name": "r²SCAN+rVV10, with Bader's analysis of the density", "program": "our DFT code", "known_error": "In our tests on over 100 crystals, our DFT code's and VASP's mean charges of an element differed by 0.01 e in the median, and by about 0.3 e at most, in perchlorates, where our DFT code's match a calculation with all the electrons."}, "notes": ["A Bader charge is not an oxidation state: in a salt it's usually smaller, and in an alloy it also counts how the atoms share the space.", "Our own script averages the atoms' charges, and gives any maximum of the density on a bond between two like atoms of a non-metal or metalloid to those atoms.", "The values leave out spin–orbit coupling.", "The remaining notes are on the crystal's structure and ground state.", "Nearly all the compounds of Ra from which the hull is built are copies of like elements' compounds, so a missing competing phase is likelier than usual.", "The gap of a halide in r²SCAN+rVV10 is typically 25 to 35% too narrow, by our tests."], "structure": {"cell": {"a": 13.335, "c": 16.823}, "sites": [["Cs", "6a", 0, 0, 0.25], ["Cs", "18e", 0.3744, 0, 0.25], ["Ra", "6b", 0, 0, 0], ["Cl", "36f", 0.0301, 0.2006, 0.3921]], "relaxed_in": "r²SCAN+rVV10", "starting_structure": "a guess, made by putting other elements into another crystal's structure, with its cell estimated from like compounds, by learned potentials and a fit to DFT's volumes"}, "values": {"mean_charges_e": {"Cs": 0.86, "Ra": 1.59, "Cl": -0.84}, "mean_basin_volumes_Å3": {"Cs": 39.1, "Ra": 29.6, "Cl": 37.6}}, "ground_state": {"method": "r²SCAN+rVV10", "program": "our DFT code", "energy_above_hull_meV_per_atom": 67, "magnetic_order": "none"}, "notes_on_the_results": {"notes": ["The basins leave out 5% of the cell, where the density is under 0.001 electrons per bohr³."]}, "run_times": {"this_property": ["Our DFT code, r²SCAN+rVV10 single point with Bader charges (22 atoms, 54 k-points): 27 s on 16 vCPUs (Intel Xeon)."]}}